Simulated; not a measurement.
{"title": "Native point defects in Al2Sc", "crystal": {"formula": "Al2Sc", "structure": "C15", "space group": "Fd-3m (227)", "r²SCAN conventional cell's edges in Å, and its angles": [7.557, 7.557, 7.557, 90.0, 90.0, 90.0]}, "method": "Plane-wave PAW DFT in our DFT code, in a periodic cell of 96 sites, at the perfect crystal's lattice at 0 K, with no spin–orbit coupling or zero-point energy. The learned potential PET-MAD proposed the starting structures, and gives none of the values. Structures and vibrations are r²SCAN's, without spin, with 0.25 eV of Gaussian smearing and k-points about 0.24 Å⁻¹ apart. Energies are single points on an interpolated mesh that is three times as fine, extrapolated from 0.15 eV of smearing to none, each with a search for lower electronic and magnetic states at 0.42 Å⁻¹. PBEsol and RPBE take those structures, scaled to their own volumes of the crystal. The smooth cutoff's middle is 360 eV in r²SCAN and 360 eV in the others. Each energy is corrected to zero pressure, by r²SCAN's stress and bulk modulus. The vibrations of 2 higher forms were run separately, in 5 minutes on an H100, and aren't among its listed runs.", "lab_check": "This method missed its lab check. The main method differed from the measured values of 12 energies of vacancies' formation and migration by 12% on average; 5 elements' activation energies of self-diffusion by 3% on average; 5 elements' diffusion coefficients at high temperatures by a factor of 6.9 on average (all too low); 7 tracers' activation energies in compounds by 27% on average (5 too high); and 4 tracers' diffusion coefficients in compounds by a factor of 110 on average (all too low). Those are in Al, Co, Cu, Mo, MoSi2, Ni2Si, Ni3Al, NiAl, TiAl and W, and we found no firm value for Ru, Rh or Ir. Only the compounds' tracers were outside our limits. Compounds were taken as exactly stoichiometric, though a slight excess of one element can move their energies by more than these misses.", "our_tests": "In r²SCAN, in five or six crystals of high symmetry, cells of over twice the size moved 24 single defects' formation energies by 2% on average (0.13 eV at most), and 10 vacancies' barriers by 2% (0.08 eV). One of those cells' 9 searches for an interstitial missed its lowest form, by 0.2 eV. Denser k-points moved such energies by under 1% on average, and prefactors by up to threefold. A second search, on another potential, repeated 20 of 20 defects' barriers, and VASP's single points differed on 13 by under 1% on average (0.04 eV at most). A search can still miss a lower form or route. ", "about": "Defects are dilute and in equilibrium, which a real film may be far from at 400 °C or less. All methods take their entropies from r²SCAN's classical harmonic vibrations, with any under 1.0 THz raised to that, and with an even thermal expansion to first order. Electrons' and spins' entropies are left out. A compound's formation energies are effective ones: the slope of the Arrhenius plot of a defect's number at 300 °C, at a fixed composition, which is about zero for the defect that holds an excess. An excess of either element is held in solution, though a real crystal may shed it as another phase. Lengths are in Å, volumes in Å³, charges in e and moments in μB. Bader charges are rough, and are left out where the program found their basins unstable.", "search": "Each unlike site's vacancy or antisite was shaken, and an extra atom was tried in the holes and as dumbbells. DFT relaxed the lowest few of each. A compound's vacancy may fall lower by taking in an atom of the other element, which isn't sought here.", "supercell": [[7.557, 7.557, 7.557], [-7.557, 7.557, 7.557], [-7.557, -7.557, 7.557]], "perfect crystal, in r²SCAN": {"Al": {"mean Bader charge": -0.68, "mean Bader volume": 20.5}, "Sc": {"mean Bader charge": 1.36, "mean Bader volume": 12.9}}, "sets of far-apart defects that keep the composition, eV": {"the vacancies of one formula unit": {"r²SCAN": 5.22, "PBEsol": 5.13, "RPBE": 4.62}, "one antisite of each kind": {"r²SCAN": 3.18, "PBEsol": 2.84, "RPBE": 2.75}, "Al's vacancy and interstitial": {"r²SCAN": 5.56, "PBEsol": 5.14, "RPBE": 4.98}, "Sc's vacancy and interstitial": {"r²SCAN": 7.43, "PBEsol": 7.05, "RPBE": 7.01}}, "defects": [{"defect": "Al vacancy", "stoichiometric": {"effective formation energy, eV": {"r²SCAN": 1.61, "PBEsol": 1.51, "RPBE": 1.39}, "log10 of its share of the sites at 400 °C": {"r²SCAN": -11.2, "PBEsol": -10.4, "RPBE": -9.6}}, "0.2 at.% more Al": {"effective formation energy, eV": {"r²SCAN": 2.14, "PBEsol": 1.98, "RPBE": 1.85}, "log10 of its share of the sites at 400 °C": {"r²SCAN": -13.9, "PBEsol": -12.7, "RPBE": -11.7}}, "0.2 at.% more Sc": {"effective formation energy, eV": {"r²SCAN": 1.08, "PBEsol": 1.03, "RPBE": 0.93}, "log10 of its share of the sites at 400 °C": {"r²SCAN": -8.5, "PBEsol": -8.1, "RPBE": -7.4}}, "r²SCAN relaxation volume": -4.5, "in r²SCAN": {"parts": [{"part": "Al vacancy", "neighbours": {"Al": "6 at 2.56", "Sc": "6 at 3.20"}, "neighbours in the perfect cell": {"Al": "6 at 2.67", "Sc": "6 at 3.13"}, "neighbours' mean Bader charges": {"Al": -0.71, "Sc": 1.34}}]}, "structure": {"elements, in order": "Al63Sc32", "positions": [[-2.7816, 10.4715, 10.4713], [-4.6427, -2.7819, 10.4709], [2.9143, 2.9145, 4.7752], [0.9392, 4.723, 8.5071], [0.9514, 2.84, 6.6174], [-0.9509, 4.7268, 6.6186], [-0.9438, 2.8331, 8.5017], [4.7418, 8.4647, 8.4648], [4.6704, 6.5311, 6.531], [-4.7285, 0.9374, 14.163], [2.8287, 6.6059, 8.4945], [0.9084, 0.9083, 12.2988], [-6.6189, 6.6063, 17.9427], [-0.9507, 0.9376, 10.3856], [-1.025, -1.0251, 12.2278], [-2.8338, -2.8339, 4.7232], [-10.3946, 2.8277, 10.397], [2.8278, 4.7194, 10.397], [-4.7332, -4.733, 4.7258], [0.981, 0.981, 4.7045], [-6.6125, 6.6177, 10.3855], [-0.9394, 0.9445, 2.8285], [-0.9346, -0.9346, 4.7206], [-2.8338, 4.723, 12.2801], [-2.8377, 2.8401, 10.3847], [-4.7332, 4.7258, 10.381], [-4.7293, 2.84, 12.2764], [0.9503, 8.4959, 12.28], [0.9447, 6.613, 10.39], [-0.9392, 8.5084, 10.3968], [-0.9384, 6.6062, 12.2837], [-2.8338, 4.723, 4.7231], [-2.8314, 2.8237, 2.8238], [-4.7166, 4.7194, 17.9416], [-4.7168, 2.8276, 4.7194], [-6.5762, -2.8525, 8.538], [-6.6125, -4.7285, 6.6178], [-0.9346, 4.7206, 14.1793], [-8.4964, -4.7287, 8.5015], [-2.8339, 0.9502, 8.4962], [-2.8302, -0.9384, 6.6063], [-4.724, 0.9445, 6.6132], [-4.7172, -0.9394, 8.5086], [-6.6066, 4.723, 16.053], [-6.6124, 2.8331, 14.1701], [-8.4954, 4.727, 14.1634], [-8.4962, 2.84, 16.0656], [-2.8337, 8.4961, 16.0639], [-2.8302, 6.6063, 14.1753], [-4.717, 8.5086, 14.1745], [-4.7238, 6.6132, 16.0585], [-6.6488, 4.7417, 8.4653], [-6.619, 2.8287, 6.6063], [-1.0249, 12.2279, 14.0889], [-8.5077, 2.8286, 8.4945], [-2.8523, 8.538, 8.5381], [-2.8367, 6.6223, 6.6224], [-12.2854, 0.9449, 14.175], [-4.7285, 6.6178, 8.5017], [-6.618, 0.9502, 12.28], [-6.6056, -0.9395, 10.397], [-8.5009, 0.9447, 10.3901], [-8.5079, -0.9384, 12.2839], [-0.0051, -0.005, -0.0049], [1.894, 1.8941, 1.8941], [-3.7723, -0.0055, 3.7763], [-1.8869, 1.8944, 5.6619], [0.0142, 3.7847, 3.7848], [1.8309, 5.6905, 5.6903], [-3.7721, -3.7717, 7.5721], [-1.8664, -1.8664, 9.3891], [0.0095, 0.0094, 7.5475], [1.88, 1.8799, 9.456], [3.756, 3.7553, 7.6144], [-1.8957, -1.8958, 1.8744], [-7.5478, -0.0094, 7.5662], [-5.6774, 1.8993, 9.4366], [-3.7809, 3.7845, 7.5517], [-1.8953, 5.6701, 9.4515], [-0.0096, 7.5661, 7.5663], [1.8993, 9.4363, 9.4365], [-3.8011, 0.0577, 11.3126], [-1.8958, 1.8741, 13.2181], [-0.0052, 3.7761, 11.3416], [-5.6624, -1.8954, 5.6703], [-11.3375, -0.0051, 11.3416], [-9.4522, 1.8946, 13.2275], [-7.5624, 3.7846, 11.3331], [-5.6624, 5.6702, 13.2187], [-3.7721, 7.5717, 11.3419], [-1.8665, 9.3891, 13.2468], [0.0586, 11.3126, 11.3127], [-5.6824, 5.6614, 5.6613], [-3.7723, 3.7761, 15.1086], [-9.4439, -1.8952, 9.4514]]}}, {"defect": "Sc vacancy", "stoichiometric": {"effective formation energy, eV": {"r²SCAN": 2.01, "PBEsol": 2.11, "RPBE": 1.83}, "log10 of its share of the sites at 400 °C": {"r²SCAN": -14.5, "PBEsol": -15.3, "RPBE": -13.2}}, "0.2 at.% more Al": {"effective formation energy, eV": {"r²SCAN": 0.95, "PBEsol": 1.17, "RPBE": 0.92}, "log10 of its share of the sites at 400 °C": {"r²SCAN": -9.1, "PBEsol": -10.7, "RPBE": -8.9}}, "0.2 at.% more Sc": {"effective formation energy, eV": {"r²SCAN": 3.07, "PBEsol": 3.06, "RPBE": 2.75}, "log10 of its share of the sites at 400 °C": {"r²SCAN": -20.0, "PBEsol": -19.9, "RPBE": -17.6}}, "r²SCAN relaxation volume": -1.3, "in r²SCAN": {"parts": [{"part": "Sc vacancy", "neighbours": {"Sc": "4 at 3.14", "Al": "12 at 3.18"}, "neighbours in the perfect cell": {"Al": "12 at 3.13", "Sc": "4 at 3.27"}, "neighbours' mean Bader charges": {"Sc": 1.39, "Al": -0.69}}]}, "structure": {"elements, in order": "Al64Sc31", "positions": [[4.7053, 4.7054, 4.7053], [-2.8507, 10.3782, 10.3786], [-4.7353, -2.8505, 10.3785], [2.8216, 2.8214, 4.7064], [0.95, 4.722, 8.5004], [0.9433, 2.835, 6.6068], [-0.9501, 4.722, 6.6134], [-0.9436, 2.835, 8.5071], [4.6858, 8.5257, 8.5256], [4.6847, 6.5883, 6.588], [-4.7177, 0.9436, 14.1708], [2.8393, 6.6138, 8.5004], [0.9687, 0.9687, 12.2423], [-6.6137, 6.6137, 17.9533], [-0.9436, 0.9433, 10.3964], [-0.9689, -0.9688, 12.242], [-2.8218, -2.8216, 4.7065], [-10.3787, 2.8505, 10.3786], [2.8505, 4.7353, 10.3784], [-4.7058, -4.7054, 4.7056], [0.9436, 0.9431, 4.7176], [-6.5884, 6.5882, 10.4287], [-0.9682, 0.9686, 2.8716], [-0.9436, -0.9433, 4.7174], [-2.8217, 4.7065, 12.2922], [-2.8218, 2.8215, 10.4074], [-4.7058, 4.7052, 10.4081], [-4.7068, 2.8217, 12.2923], [0.9435, 8.5071, 12.279], [0.9502, 6.6135, 10.3921], [-0.9499, 8.5003, 10.392], [-0.9433, 6.6067, 12.2792], [-2.8504, 4.7356, 4.7351], [-2.8513, 2.8515, 2.8513], [-4.7354, 4.7356, 17.9645], [-4.7354, 2.8507, 4.7351], [-6.6135, -2.8392, 8.5003], [-6.5882, -4.6856, 6.589], [-0.9434, 4.7172, 14.1708], [-8.5251, -4.6852, 8.526], [-2.8351, 0.9435, 8.507], [-2.8352, -0.9432, 6.6066], [-4.7221, 0.9504, 6.6136], [-4.722, -0.95, 8.5002], [-6.6137, 4.7222, 16.064], [-6.607, 2.8351, 14.1705], [-8.5006, 4.7221, 14.1638], [-8.5071, 2.8351, 16.0575], [-2.835, 8.5071, 16.0573], [-2.8349, 6.6067, 14.1707], [-4.7221, 8.5003, 14.164], [-4.7221, 6.6136, 16.0641], [-6.5885, 4.6859, 8.5249], [-6.6138, 2.8396, 6.6134], [-0.9692, 12.2419, 14.145], [-8.5006, 2.8396, 8.5001], [-2.8391, 8.5002, 8.5004], [-2.8392, 6.6137, 6.6133], [-12.2416, 0.9686, 14.1453], [-4.6847, 6.5882, 8.5256], [-6.6069, 0.9436, 12.2789], [-6.6134, -0.9499, 10.3919], [-8.5002, 0.9504, 10.3918], [-8.5069, -0.9433, 12.2789], [1.8152, 1.8135, 1.8148], [-3.7649, 0.0045, 3.7653], [-1.8987, 1.8993, 5.6809], [-0.0038, 3.765, 3.7648], [1.8756, 5.6583, 5.658], [-3.792, -3.7918, 7.5527], [-1.899, -1.8989, 9.4325], [-0.0002, 0.0002, 7.5569], [1.8986, 1.8988, 9.433], [3.7914, 3.7917, 7.5521], [-1.8146, -1.8142, 1.8137], [-7.5566, 0.0002, 7.557], [-5.6582, 1.8766, 9.4555], [-3.7922, 3.7924, 7.561], [-1.8756, 5.6579, 9.4559], [0.0002, 7.5571, 7.5571], [1.8756, 9.4563, 9.4561], [-3.7654, -0.0043, 11.3485], [-1.8141, 1.8138, 13.3007], [0.0044, 3.7645, 11.3495], [-5.6583, -1.8761, 5.6582], [-11.3484, 0.005, 11.3485], [-9.4327, 1.8991, 13.2152], [-7.5528, 3.7923, 11.3214], [-5.6583, 5.6579, 13.2381], [-3.7912, 7.5517, 11.3229], [-1.8989, 9.4325, 13.215], [-0.005, 11.3488, 11.3489], [-5.7433, 5.7434, 5.7425], [-3.7648, 3.7652, 15.1189], [-9.4556, -1.8758, 9.4559]]}}, {"defect": "Al on Sc's site", "stoichiometric": {"effective formation energy, eV": {"r²SCAN": 1.59, "PBEsol": 1.42, "RPBE": 1.38}, "log10 of its share of the sites at 400 °C": {"r²SCAN": -10.8, "PBEsol": -9.6, "RPBE": -9.2}}, "0.2 at.% more Al": {"effective formation energy, eV": {"r²SCAN": 0.0, "PBEsol": 0.0, "RPBE": 0.0}, "log10 of its share of the sites at 400 °C": {"r²SCAN": -2.7, "PBEsol": -2.7, "RPBE": -2.7}}, "0.2 at.% more Sc": {"effective formation energy, eV": {"r²SCAN": 3.18, "PBEsol": 2.84, "RPBE": 2.75}, "log10 of its share of the sites at 400 °C": {"r²SCAN": -19.0, "PBEsol": -16.5, "RPBE": -15.9}}, "r²SCAN relaxation volume": -3.4, "in r²SCAN": {"parts": [{"part": "Al on Sc's site", "neighbours": {"Al": "12 at 3.16", "Sc": "4 at 3.17"}, "Bader charge": -0.01, "Bader volume": 20.1}]}, "structure": {"elements, in order": "Al65Sc31", "positions": [[4.7088, 4.709, 4.7088], [-2.8492, 10.3802, 10.38], [-4.7342, -2.8493, 10.38], [2.8228, 2.8232, 4.7077], [0.9503, 4.7225, 8.5], [0.9429, 2.8347, 6.6067], [-0.9506, 4.7225, 6.614], [-0.9432, 2.8347, 8.5073], [4.7021, 8.5184, 8.5191], [4.7024, 6.5952, 6.5957], [-4.7186, 0.9414, 14.1726], [2.8384, 6.6155, 8.4985], [0.9619, 0.9614, 12.2591], [-6.6155, 6.6156, 17.9521], [-0.9415, 0.9413, 10.3951], [-0.9612, -0.9618, 12.2593], [-2.8231, -2.8231, 4.7077], [-10.3801, 2.849, 10.3798], [2.8493, 4.7339, 10.3798], [-4.709, -4.7087, 4.7088], [0.9411, 0.9417, 4.7186], [-6.596, 6.5955, 10.4115], [-0.9622, 0.9617, 2.8551], [-0.9416, -0.9416, 4.7187], [-2.823, 4.7076, 12.2908], [-2.8232, 2.8228, 10.4061], [-4.7091, 4.7091, 10.4049], [-4.7077, 2.8229, 12.2909], [0.943, 8.5073, 12.2791], [0.9504, 6.614, 10.3916], [-0.9505, 8.5, 10.3916], [-0.943, 6.6065, 12.2791], [-2.8492, 4.7341, 4.7338], [-2.8486, 2.8483, 2.8481], [-4.7339, 4.7342, 17.9632], [-4.734, 2.8493, 4.7339], [-6.6157, -2.8384, 8.4985], [-6.5954, -4.7025, 6.5955], [-0.9415, 4.7186, 14.1723], [-8.5188, -4.7023, 8.5188], [-2.8347, 0.943, 8.5072], [-2.8348, -0.9433, 6.6065], [-4.7225, 0.9503, 6.6139], [-4.7224, -0.9506, 8.4999], [-6.6139, 4.7224, 16.0643], [-6.6065, 2.8347, 14.171], [-8.4999, 4.7224, 14.1636], [-8.5074, 2.8348, 16.0571], [-2.8346, 8.5071, 16.0567], [-2.8348, 6.6066, 14.1705], [-4.7225, 8.4999, 14.1633], [-4.7224, 6.6139, 16.0641], [-6.5956, 4.7021, 8.5182], [-6.6156, 2.8382, 6.6154], [-0.9617, 12.2588, 14.1523], [-8.4985, 2.8381, 8.4982], [-2.8383, 8.4986, 8.4984], [-2.8383, 6.6157, 6.6154], [-12.259, 0.9618, 14.1522], [-4.7024, 6.5958, 8.5183], [-6.6066, 0.943, 12.2793], [-6.6139, -0.9503, 10.3915], [-8.5, 0.9503, 10.3914], [-8.5073, -0.943, 12.2792], [0.0035, -0.0042, 0.0011], [1.8277, 1.8293, 1.8286], [-3.7593, 0.0103, 3.7596], [-1.8995, 1.8993, 5.6822], [-0.011, 3.7597, 3.7599], [1.875, 5.6581, 5.658], [-3.7974, -3.7978, 7.5467], [-1.8991, -1.899, 9.432], [0.0, -0.0001, 7.5568], [1.899, 1.8991, 9.4319], [3.7974, 3.7971, 7.5464], [-1.8292, -1.8289, 1.8287], [-7.5569, -0.0003, 7.5567], [-5.6579, 1.8751, 9.4558], [-3.7975, 3.7976, 7.567], [-1.8754, 5.658, 9.4558], [0.0, 7.5571, 7.5571], [1.875, 9.4564, 9.4561], [-3.7596, -0.0105, 11.3543], [-1.8281, 1.8279, 13.2861], [0.0102, 3.7594, 11.3542], [-5.658, -1.8754, 5.6578], [-11.3541, 0.0105, 11.3544], [-9.4319, 1.8994, 13.2146], [-7.5466, 3.7971, 11.3166], [-5.6579, 5.658, 13.2385], [-3.7976, 7.547, 11.3161], [-1.8993, 9.4318, 13.2145], [-0.0101, 11.3546, 11.3547], [-5.7278, 5.7285, 5.7276], [-3.7593, 3.7594, 15.1242], [-9.4561, -1.875, 9.4558]]}}, {"defect": "Sc on Al's site", "stoichiometric": {"effective formation energy, eV": {"r²SCAN": 1.59, "PBEsol": 1.42, "RPBE": 1.38}, "log10 of its share of the sites at 400 °C": {"r²SCAN": -10.9, "PBEsol": -9.6, "RPBE": -9.3}}, "0.2 at.% more Al": {"effective formation energy, eV": {"r²SCAN": 3.18, "PBEsol": 2.84, "RPBE": 2.75}, "log10 of its share of the sites at 400 °C": {"r²SCAN": -19.0, "PBEsol": -16.5, "RPBE": -15.9}}, "0.2 at.% more Sc": {"effective formation energy, eV": {"r²SCAN": 0.0, "PBEsol": 0.0, "RPBE": 0.0}, "log10 of its share of the sites at 400 °C": {"r²SCAN": -2.7, "PBEsol": -2.7, "RPBE": -2.7}}, "r²SCAN relaxation volume": 12.2, "in r²SCAN": {"parts": [{"part": "Sc on Al's site", "neighbours": {"Al": "6 at 2.72", "Sc": "6 at 3.18"}}]}, "structure": {"elements, in order": "Al63Sc33", "positions": [[-2.8397, 10.3554, 10.3551], [-4.7588, -2.8399, 10.3553], [2.7982, 2.7984, 4.717], [0.9418, 4.723, 8.5045], [0.9252, 2.8155, 6.6243], [-0.9458, 4.7237, 6.612], [-0.9481, 2.8374, 8.5017], [4.7234, 8.5031, 8.5032], [4.7289, 6.6476, 6.6476], [-4.7351, 0.9638, 14.1876], [2.8219, 6.6305, 8.5208], [0.9464, 0.9463, 12.2802], [-6.593, 6.6306, 17.9358], [-0.9263, 0.9638, 10.3788], [-0.9093, -0.9091, 12.2859], [-2.8337, -2.8339, 4.7231], [-10.3913, 2.8342, 10.392], [2.8344, 4.7226, 10.392], [-4.7192, -4.7192, 4.7244], [0.943, 0.9428, 4.723], [-6.6124, 6.6081, 10.395], [-0.9488, 0.9448, 2.8382], [-0.9485, -0.9485, 4.7218], [-2.8337, 4.723, 12.2801], [-2.8343, 2.835, 10.3912], [-4.7191, 4.7245, 10.3948], [-4.7227, 2.8351, 12.2797], [0.9478, 8.4985, 12.2801], [0.9446, 6.6088, 10.3943], [-0.9326, 8.4824, 10.3727], [-0.9449, 6.6111, 12.2806], [-2.8338, 4.7231, 4.7231], [-2.8326, 2.8377, 2.8377], [-4.7218, 4.7227, 17.9482], [-4.7219, 2.8343, 4.7226], [-6.6141, -2.8339, 8.4998], [-6.6124, -4.7189, 6.608], [-0.9485, 4.7218, 14.1655], [-8.5059, -4.7188, 8.5016], [-2.8337, 0.9474, 8.4987], [-2.8334, -0.945, 6.6112], [-4.7195, 0.9448, 6.609], [-4.7413, -0.9327, 8.4823], [-6.6092, 4.7231, 16.0556], [-6.6123, 2.8374, 14.1658], [-8.5019, 4.7237, 14.1682], [-8.4895, 2.8156, 16.0393], [-2.8337, 8.4986, 16.0615], [-2.8333, 6.6112, 14.1689], [-4.7411, 8.4825, 14.1812], [-4.7195, 6.609, 16.0586], [-6.6105, 4.7231, 8.5034], [-6.5931, 2.8219, 6.6306], [-0.9091, 12.2861, 14.2046], [-8.4834, 2.8219, 8.5207], [-2.8339, 8.4998, 8.4999], [-2.8353, 6.6084, 6.6084], [-12.2758, 0.9447, 14.165], [-4.7189, 6.6081, 8.5016], [-6.6152, 0.9475, 12.2802], [-6.6317, -0.9325, 10.3725], [-8.505, 0.9448, 10.3945], [-8.5027, -0.945, 12.2806], [0.0196, 0.0194, 0.0196], [1.8698, 1.8698, 1.8698], [-3.7779, 0.0022, 3.7824], [-1.893, 1.8869, 5.6673], [-0.0153, 3.7756, 3.7756], [1.85, 5.6882, 5.6882], [-3.7813, -3.7812, 7.5419], [-1.8684, -1.8687, 9.4069], [-0.0057, -0.0059, 7.5548], [1.8952, 1.8952, 9.4483], [3.758, 3.7581, 7.5958], [-1.8863, -1.8863, 1.9043], [-7.5628, -0.002, 7.551], [-5.6617, 1.8915, 9.4522], [-3.7746, 3.7789, 7.5592], [-1.8898, 5.664, 9.444], [-0.0021, 7.5512, 7.5512], [1.8916, 9.4521, 9.452], [-3.7992, 0.0391, 11.315], [-1.8864, 1.9041, 13.2276], [0.0022, 3.7824, 11.336], [-5.6699, -1.8899, 5.6639], [-11.3314, 0.0023, 11.3359], [-9.4467, 1.887, 13.221], [-7.5547, 3.779, 11.3393], [-5.6699, 5.664, 13.2241], [-3.7813, 7.5417, 11.3326], [-1.8686, 9.4073, 13.245], [0.0392, 11.3148, 11.3149], [-5.6528, 5.6707, 5.6706], [-3.7779, 3.7825, 15.1161], [-9.45, -1.8897, 9.4439], [4.7229, 4.7233, 4.7226]]}}, {"defect": "Al interstitial", "stoichiometric": {"effective formation energy, eV": {"r²SCAN": 3.95, "PBEsol": 3.63, "RPBE": 3.58}, "log10 of its share of the sites at 400 °C": {"r²SCAN": -26.8, "PBEsol": -24.4, "RPBE": -24.0}}, "0.2 at.% more Al": {"effective formation energy, eV": {"r²SCAN": 3.42, "PBEsol": 3.16, "RPBE": 3.13}, "log10 of its share of the sites at 400 °C": {"r²SCAN": -24.0, "PBEsol": -22.1, "RPBE": -21.9}}, "0.2 at.% more Sc": {"effective formation energy, eV": {"r²SCAN": 4.48, "PBEsol": 4.11, "RPBE": 4.04}, "log10 of its share of the sites at 400 °C": {"r²SCAN": -29.5, "PBEsol": -26.7, "RPBE": -26.2}}, "r²SCAN relaxation volume": 23.9, "in r²SCAN": {"parts": [{"part": "Al interstitial", "neighbours": {"Sc": "1 at 2.38, 3 at 3.00", "Al": "3 at 2.44"}}], "dumbbell": "Al and Sc share Sc's site, 2.38 Å apart along about ⟨1-11⟩.", "other atoms far off any site, with that distance": [["Sc", 1.02]]}, "structure": {"elements, in order": "Al65Sc32", "positions": [[4.8892, 4.3797, 4.8889], [-2.8509, 10.3873, 10.3677], [-4.673, -2.7216, 10.4408], [2.8109, 2.8303, 4.706], [0.9575, 4.725, 8.4938], [0.9575, 2.8416, 6.6104], [-0.9205, 4.7277, 6.6076], [-0.9106, 2.8329, 8.5025], [4.7062, 8.5246, 8.5051], [4.8892, 6.4464, 6.9557], [-4.673, 0.8945, 14.057], [2.8109, 6.6294, 8.5051], [0.9482, 0.9676, 12.263], [-6.6088, 6.6294, 17.9247], [-1.0568, 0.8946, 10.4408], [-0.6013, -1.1106, 12.4459], [-2.8354, -2.8349, 4.7351], [-10.4102, 2.8288, 10.4024], [2.8283, 4.722, 10.3979], [-4.728, -4.7136, 4.7337], [0.9351, 0.9495, 4.7337], [-6.6073, 6.6318, 10.4024], [-0.9435, 0.9502, 2.8409], [-0.9435, -0.9431, 4.7351], [-2.8323, 4.7408, 12.2815], [-2.8026, 2.9434, 10.3484], [-4.7185, 4.7723, 10.3953], [-4.7654, 2.9434, 12.3112], [0.9497, 8.4899, 12.2605], [0.9351, 6.6017, 10.3858], [-0.9435, 8.4945, 10.3851], [-0.9435, 6.6003, 12.2784], [-2.8218, 4.722, 4.7214], [-2.8232, 2.8434, 2.8289], [-4.7159, 4.722, 17.9421], [-4.7114, 2.8288, 4.7036], [-6.6112, -2.8678, 8.5026], [-6.62, -4.7359, 6.6105], [-0.9492, 4.6991, 14.1646], [-8.5033, -4.7359, 8.4939], [-2.8026, 0.9869, 8.392], [-2.8323, -0.9461, 6.5945], [-4.7184, 0.94, 6.563], [-4.7653, -0.9757, 8.3921], [-6.62, 4.725, 16.0713], [-6.6113, 2.8328, 14.2032], [-8.5062, 4.7277, 14.1933], [-8.5034, 2.8416, 16.0713], [-2.8533, 8.4899, 16.0635], [-2.8354, 6.6003, 14.1703], [-4.7287, 8.4945, 14.1704], [-4.728, 6.6017, 16.0489], [-6.5891, 4.7321, 8.5246], [-6.5892, 2.8107, 6.6031], [-0.8567, 12.1921, 14.2571], [-8.5107, 2.8107, 8.5247], [-2.8232, 8.5065, 8.492], [-2.8218, 6.6139, 6.6133], [-12.2729, 0.9503, 14.1704], [-4.7114, 6.6318, 8.5065], [-6.7218, 0.9869, 12.3112], [-6.7217, -0.9757, 10.3485], [-8.5508, 0.94, 10.3954], [-8.5193, -0.9461, 12.2815], [4.5607, 6.7747, 4.5607], [0.0393, -0.0043, 0.0392], [1.8843, 1.8943, 1.8842], [-3.7792, 0.0008, 3.7636], [-1.8796, 1.8954, 5.6578], [0.0201, 3.7883, 3.7832], [1.9549, 5.7187, 5.6167], [-3.7737, -3.7687, 7.5769], [-1.9402, -1.8382, 9.5118], [-0.0097, -0.0048, 7.5768], [1.8841, 1.8942, 9.4412], [3.7829, 3.7392, 7.5962], [-1.857, -1.9215, 1.965], [-7.5639, -0.021, 7.5499], [-5.8291, 2.0503, 9.2847], [-3.7574, 3.7854, 7.55], [-1.8796, 5.6775, 9.44], [0.02, 7.5522, 7.5471], [1.8843, 9.4512, 9.441], [-4.368, 0.5899, 10.7458], [-1.9402, 1.8237, 13.1736], [-0.0097, 3.7585, 11.3402], [-5.6739, -1.8988, 5.6579], [-11.3502, 0.0008, 11.3346], [-9.456, 1.8954, 13.2342], [-7.5638, 3.7853, 11.3564], [-5.6738, 5.6775, 13.2342], [-3.7792, 7.5718, 11.3346], [-1.857, 9.3704, 13.2568], [0.0394, 11.2962, 11.3397], [-5.5918, 5.6355, 5.6998], [-3.7736, 3.7585, 15.1041], [-9.456, -1.8988, 9.4399]]}}, {"defect": "Al interstitial", "stoichiometric": {"effective formation energy, eV": {"r²SCAN": 4.1, "PBEsol": 3.77, "RPBE": 3.66}, "log10 of its share of the sites at 400 °C": {"r²SCAN": -27.2, "PBEsol": -24.7, "RPBE": -23.9}}, "0.2 at.% more Al": {"effective formation energy, eV": {"r²SCAN": 3.57, "PBEsol": 3.29, "RPBE": 3.2}, "log10 of its share of the sites at 400 °C": {"r²SCAN": -24.5, "PBEsol": -22.5, "RPBE": -21.7}}, "0.2 at.% more Sc": {"effective formation energy, eV": {"r²SCAN": 4.63, "PBEsol": 4.24, "RPBE": 4.12}, "log10 of its share of the sites at 400 °C": {"r²SCAN": -30.0, "PBEsol": -27.1, "RPBE": -26.1}}, "r²SCAN relaxation volume": 26.1, "in r²SCAN": {"parts": [{"part": "Al interstitial", "neighbours": {"Al": "1 at 2.30, 2 at 2.52, 2 at 2.81", "Sc": "2 at 2.56"}}], "dumbbell": "Al and Al share Al's site, 2.30 Å apart along about ⟨01-1⟩.", "other atoms far off any site, with that distance": [["Al", 1.15]]}}, {"defect": "Sc on Al's site and Al interstitial, which the Sc interstitial can turn into", "stoichiometric": {"effective formation energy, eV": {"r²SCAN": 4.73, "PBEsol": 4.32, "RPBE": 4.25}, "log10 of its share of the sites at 400 °C": {"r²SCAN": -31.6, "PBEsol": -28.5, "RPBE": -28.0}}, "0.2 at.% more Al": {"effective formation energy, eV": {"r²SCAN": 5.79, "PBEsol": 5.27, "RPBE": 5.17}, "log10 of its share of the sites at 400 °C": {"r²SCAN": -37.0, "PBEsol": -33.1, "RPBE": -32.3}}, "0.2 at.% more Sc": {"effective formation energy, eV": {"r²SCAN": 3.67, "PBEsol": 3.37, "RPBE": 3.34}, "log10 of its share of the sites at 400 °C": {"r²SCAN": -26.1, "PBEsol": -23.9, "RPBE": -23.6}}, "r²SCAN relaxation volume": 34.4, "in r²SCAN": {"parts": [{"part": "Sc on Al's site", "neighbours": {"Al": "4 at 2.75, 2 at 2.83, 1 at 2.90", "Sc": "2 at 3.04, 2 at 3.28, 1 at 3.30, 1 at 3.35"}}, {"part": "Al interstitial", "neighbours": {"Sc": "1 at 2.39, 1 at 2.90, 3 at 3.03", "Al": "3 at 2.45"}}], "dumbbell": "Al and Sc share Sc's site, 2.39 Å apart along about ⟨111⟩.", "the parts' distances from each other, from an antisite's lattice site": [3.12], "other atoms far off any site, with that distance": [["Sc", 1.04]]}, "structure": {"elements, in order": "Al64Sc33", "positions": [[-2.8057, 10.3884, 10.3461], [-4.7256, -2.8058, 10.3462], [2.6475, 2.6473, 4.3327], [1.0604, 4.6746, 8.455], [0.6123, 2.6468, 6.4751], [-0.9414, 4.7394, 6.6264], [-0.9444, 2.8502, 8.5308], [4.7184, 8.5505, 8.5009], [4.7762, 6.7534, 6.6114], [-4.7325, 0.9817, 14.1862], [2.7952, 6.7358, 8.5615], [0.9414, 0.9415, 12.2597], [-6.6029, 6.6284, 17.934], [-0.9287, 0.9542, 10.377], [-0.9482, -0.948, 12.2476], [-2.8416, -2.8416, 4.7764], [-10.344, 2.8033, 10.5055], [2.8033, 4.7699, 10.5055], [-4.7293, -4.7293, 4.7301], [0.8552, 0.8553, 4.6445], [-6.6033, 6.5877, 10.374], [-0.9693, 0.9538, 2.817], [-0.9711, -0.971, 4.7386], [-2.8287, 4.719, 12.2806], [-2.8283, 2.8239, 10.4027], [-4.7013, 4.7134, 10.3917], [-4.7195, 2.8257, 12.2815], [0.9258, 8.5031, 12.2856], [0.9109, 6.607, 10.3928], [-0.9443, 8.484, 10.3776], [-0.9577, 6.62, 12.282], [-2.838, 4.7284, 4.7237], [-2.8436, 2.8558, 2.8348], [-4.7331, 4.7288, 17.9597], [-4.7312, 2.8375, 4.7245], [-6.6131, -2.8311, 8.4928], [-6.6168, -4.7186, 6.5928], [-0.9417, 4.7305, 14.158], [-8.5131, -4.6997, 8.4896], [-2.841, 0.9441, 8.5078], [-2.8486, -0.9528, 6.6321], [-4.7297, 0.9447, 6.6123], [-4.7509, -0.928, 8.4852], [-6.6129, 4.716, 16.0648], [-6.6123, 2.8273, 14.1693], [-8.5098, 4.7084, 14.189], [-8.485, 2.8061, 16.0421], [-2.8823, 8.6174, 16.012], [-2.8175, 6.6156, 14.1834], [-4.9101, 8.1692, 14.032], [-4.7068, 6.6127, 16.0879], [-6.5636, 4.7185, 8.5009], [-6.5753, 2.8245, 6.6293], [-0.8035, 12.3331, 14.1682], [-8.3781, 2.7951, 8.5615], [-2.8312, 8.5009, 8.4928], [-2.8265, 6.6153, 6.601], [-12.2757, 0.9402, 14.1497], [-4.6998, 6.6009, 8.4896], [-6.6108, 0.9258, 12.2856], [-6.6299, -0.9443, 10.3777], [-8.507, 0.9108, 10.3928], [-8.494, -0.9577, 12.282], [3.0268, 3.0266, 6.7218], [0.0229, 0.023, -0.0042], [1.8376, 1.8377, 1.785], [-3.8009, 0.012, 3.7917], [-1.9625, 1.8549, 5.6387], [-0.0508, 3.7701, 3.7393], [1.8806, 5.6501, 5.7294], [-3.7841, -3.784, 7.5445], [-1.8852, -1.8851, 9.4445], [-0.0554, -0.0554, 7.5591], [1.952, 1.952, 9.3518], [4.3742, 4.374, 8.1717], [-1.7394, -1.7392, 2.0794], [-7.5817, 0.0078, 7.5492], [-5.6483, 1.882, 9.4572], [-3.753, 3.7794, 7.5618], [-1.8847, 5.6698, 9.4514], [0.0078, 7.5322, 7.5491], [1.882, 9.4656, 9.4572], [-3.8011, 0.0166, 11.3324], [-1.8784, 1.9177, 13.2226], [0.0128, 3.7741, 11.3158], [-5.6838, -1.8815, 5.6737], [-11.3399, 0.0129, 11.3159], [-9.4385, 1.8731, 13.2307], [-7.5451, 3.7562, 11.3487], [-5.7022, 5.5944, 13.1956], [-3.7868, 7.5062, 11.2963], [-1.9068, 9.4374, 13.2863], [0.0165, 11.3129, 11.3323], [-5.6394, 5.6786, 5.6656], [-3.7776, 3.8041, 15.1187], [-9.4442, -1.8846, 9.4514], [4.6141, 4.6141, 4.8888]]}}, {"defect": "Sc interstitial", "stoichiometric": {"effective formation energy, eV": {"r²SCAN": 5.42, "PBEsol": 4.93, "RPBE": 5.17}, "log10 of its share of the sites at 400 °C": {"r²SCAN": -36.9, "PBEsol": -33.2, "RPBE": -35.0}}, "0.2 at.% more Al": {"effective formation energy, eV": {"r²SCAN": 6.48, "PBEsol": 5.88, "RPBE": 6.09}, "log10 of its share of the sites at 400 °C": {"r²SCAN": -42.3, "PBEsol": -37.7, "RPBE": -39.3}}, "0.2 at.% more Sc": {"effective formation energy, eV": {"r²SCAN": 4.37, "PBEsol": 3.99, "RPBE": 4.26}, "log10 of its share of the sites at 400 °C": {"r²SCAN": -31.4, "PBEsol": -28.5, "RPBE": -30.6}}, "r²SCAN relaxation volume": 25.5, "in r²SCAN": {"parts": [{"part": "Sc interstitial", "neighbours": {"Sc": "1 at 2.16, 1 at 2.60", "Al": "2 at 2.65, 2 at 2.86, 1 at 2.96"}, "moment": 0.27}], "dumbbell": "Sc and Sc share Sc's site, 2.16 Å apart along about ⟨1-10⟩.", "other atoms far off any site, with that distance": [["Sc", 1.09]]}}], "run_times": ["r²SCAN relaxation of the crystal, and its stresses in each functional, in our DFT code (6 atoms): 34 s on 16 vCPUs (AMD EPYC).", "r²SCAN relaxation in our DFT code (96 atoms): 10 s on 16 vCPUs (AMD EPYC).", "r²SCAN single point, with a search for lower electronic states, in our DFT code (96 atoms): 374 s on 16 vCPUs (AMD EPYC).", "PBEsol single point, with a search for lower electronic states, in our DFT code (96 atoms): 91 s on 16 vCPUs (Intel Xeon).", "RPBE single point, with a search for lower electronic states, in our DFT code (96 atoms): 99 s on 16 vCPUs (AMD EPYC).", "r²SCAN vibrations in our DFT code, 8 runs (95 to 97 atoms): 9 to 178 s each on one H200.", "search for forms on a learned potential, 6 runs (95 to 97 atoms): 27 to 232 s each on 16 vCPUs (AMD EPYC, Intel Xeon).", "r²SCAN single points on proposed structures in our DFT code, 7 runs (95 to 97 atoms): 21 to 135 s each on 16 vCPUs (AMD EPYC, Intel Xeon).", "r²SCAN relaxation in our DFT code, 12 runs (95 to 97 atoms): 7 to 13 s each on one H200.", "r²SCAN single point, with a search for lower electronic states, in our DFT code, 8 runs (95 to 97 atoms): 18 to 31 s each on one H200.", "PBEsol single point, with a search for lower electronic states, in our DFT code, 8 runs (95 to 97 atoms): 10 to 17 s each on one H200.", "RPBE single point, with a search for lower electronic states, in our DFT code, 8 runs (95 to 97 atoms): 11 to 15 s each on one H200."]}